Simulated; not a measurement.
{"series": "Local modes of Si_As–H_i(0) across hosts", "what_changes": "the host", "about": "These values are gathered from the members' own records, and the series may have further members that aren't given here. A pair of members is compared in the methods that have both. The methods disagree on it if two put it in opposite orders, each by more than any stated margin, and it's otherwise too close to tell if one is within that margin. Signs are counted likewise. A percentage is null where the mean size is within the margin. Agreement between methods doesn't show that they're right.", "quantities": [{"quantity": "the harmonic wavenumber of the highest local vibrational mode of the defect's light atoms and their neighbours, in cm⁻¹", "methods_and_checks": ["Plane-wave PAW DFT in VASP, by finite displacements, in cells of 64 to 224 sites. Each method relaxes the defect itself, on one fixed lattice. A mode counts as local only outside the host's phonon bands, so a defect with none may still vibrate faster than one whose mode lies in a gap between them. Another method's value is for the mode that is highest in r²SCAN, though it may not be that method's own highest. It's r²SCAN's value times their ratio, which may be from a smaller cell or fewer k-points. A small v is a vacancy. For modes of H, r²SCAN passed a check against 43 measured lines, mostly stretches, in Si, Ge, III–V and II–VI compounds and oxides. Taking the anharmonic fundamental where one is given, it was 3.3% off on average and 12% at worst, and its changes between defects in one host were 15% off, with the right sign in all 61 that were over 3%. Ten of those stretches have only a harmonic value, which was 5% too high on average. With the same anharmonic shifts, HSE06 was about 4% off (mostly too high), PBEsol 6% (mostly too low) and RPBE 3%."], "members": [{"member": "zinc-blende BAs", "note": "In r²SCAN it lies 256% above the host's phonon bands. The light atom with the largest share is H (96%), which is nearest to B at 1.22 Å and Si at 1.57 Å.", "r²SCAN": 2602.0, "HSE06": 2616.0, "PBEsol": 2423.0, "RPBE": 2520.0}, {"member": "zinc-blende GaAs", "note": "In r²SCAN it lies 670% above the host's phonon bands. The light atom with the largest share is H (98%), which is nearest to Si at 1.53 Å and Ga at 1.70 Å.", "r²SCAN": 2196.0, "HSE06": 2201.0, "PBEsol": 2037.0, "RPBE": 2067.0}], "agreement": {"margin": 10.0, "all methods": {"on_each_member's_sign": {"agree": 2, "disagree": 0}, "on_each_pair's_order": {"agree": 1, "disagree": 0}}, "HSE06 against r²SCAN": {"on_each_member's_sign": {"agree": 2, "disagree": 0}, "on_each_pair's_order": {"agree": 1, "disagree": 0}, "mean_difference": 9.5, "mean_absolute_difference_as_percent_of_the_mean_size": 0.4, "mean_absolute_difference_in_changes_between_members_as_percent_of_their_mean_size": 2.2}, "PBEsol against r²SCAN": {"on_each_member's_sign": {"agree": 2, "disagree": 0}, "on_each_pair's_order": {"agree": 1, "disagree": 0}, "mean_difference": -169.0, "mean_absolute_difference_as_percent_of_the_mean_size": 7.0, "mean_absolute_difference_in_changes_between_members_as_percent_of_their_mean_size": 4.9}, "RPBE against r²SCAN": {"on_each_member's_sign": {"agree": 2, "disagree": 0}, "on_each_pair's_order": {"agree": 1, "disagree": 0}, "mean_difference": -106.0, "mean_absolute_difference_as_percent_of_the_mean_size": 4.4, "mean_absolute_difference_in_changes_between_members_as_percent_of_their_mean_size": 11.6}}}]}